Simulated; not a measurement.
{"property": "nucleation of a metal on a surface: a small cluster, flat against heaped", "metal": "Al", "atoms": 5, "substrate": "Al(111)", "series": ["Al clusters on Al(111), by the number of atoms", "Clusters of 5 atoms on Al(111), by the metal", "Clusters of 5 Al atoms, by the substrate"], "slab": "The slab was cut from the bulk crystal, and its lowest 32 atoms are held. Its cell has 64 atoms.", "method": "Plane-wave PAW DFT, with a dipole correction, a 3×3 k-mesh and 0.15 eV of Gaussian smearing, from which the energies are extrapolated to none. r²SCAN+rVV10 (cutoff 450 eV) chose the structures. RPBE (420 eV) and PBEsol (420 eV) relaxed those again wherever they give a value, with no wider search. Each of these has its own lattice constant. In the DFT code each final energy had a search for lower electronic states with collinear spins, which doesn't try every magnetic order. There is no spin–orbit, zero-point or thermal term, and no vibrations were calculated. The free atom is in each method's lowest state, which needn't be the real atom's.", "search": "The learned potentials PET-MAD-S v1.6.0 and PET-OMat-S v1.0.0 (with D3) relaxed 200 random, grown and altered starts, and any that split or came within 4.3 Å of its periodic image was dropped. r²SCAN+rVV10 at 450 eV on a 2×2 k-mesh shifted off Γ began to relax 15 of their low structures, and went on with 3, of which 2 had the full settings. A potential also chose some of the relaxations' steps, but every structure here ends on DFT's own forces (at most 0.06 eV/Å, or 0.08 in the other relaxed methods).", "definitions": "A cluster is heaped if an atom sits on top of others, or stands over 1.2 Å above one and clearly further from the slab, so an upright one counts. Any other is called flat, and can be tilted, puckered or even three-dimensional. Either may be a saddle. One under which a bond of the slab has parted counts apart, as reacted. Reactions, alloying and defects weren't searched for. But for their difference, the energies are of the lower of flat and heaped, and a positive binding is a gain.", "known_errors": "This method missed our own marks against measurements. In r²SCAN+rVV10, dimers' binding on metals had a median error of 47% (0.09 eV; always guessing the measured median gives 34%), too strong in 6 of 14, with the right sign in 10 of 11 changes over 0.1 eV. Lone atoms' binding, nearly all on metals, had a median error of 26% (0.53 eV; always guessing the measured median gives 15%), too strong in 21 of 26, with the right sign in 48 of 62 changes over 0.1 eV. Whether the flat cluster of six is the lower gave the observed wetting in 50 of 59 pairs, and wrongly said 'wets' in 9 and 'does not wet' in 0, while guessing that metals alone are wetted gets 50. No nitride, silica or passivated face was among these. A search of twice the effort from another seed, on 25 random pairs of this sort, ended over 0.1 eV lower for 8 of 129 structures and as much higher for 1 (by at most 1.2 eV, or 11% of that one's binding against free atoms). It found 6 forms that the first hadn't, and missed 3. With a denser mesh (and a metal one layer thicker) or a wider sheet, the binding per atom of 12 clusters of four against free atoms moved by at most 0.09 eV (2%). Heaped less flat moved by at most 0.11 eV (10% of its mean size), but for one case whose new search missed the lowest heap, by 2.0 eV.", "energies_eV": {"heaped less flat, for the whole cluster (positive if flat is lower)": {"r²SCAN+rVV10": 0.48, "RPBE": 0.35, "PBEsol": 0.44}, "binding per atom, against lone adatoms": {"r²SCAN+rVV10": 0.49, "RPBE": 0.41, "PBEsol": 0.46}, "binding of the last atom, against a lone adatom": {"r²SCAN+rVV10": 0.72, "RPBE": 0.58, "PBEsol": 0.66}, "energy per atom over the bulk metal": {"r²SCAN+rVV10": 0.39, "RPBE": 0.3, "PBEsol": 0.37}, "binding per atom, against free atoms": {"r²SCAN+rVV10": 3.35, "RPBE": 2.86, "PBEsol": 3.44}, "binding against two clusters, of 3 and 2 atoms": {"r²SCAN+rVV10": 0.93, "RPBE": 0.77, "PBEsol": 0.88}}, "agreement_on_the_sign": {"heaped less flat, for the whole cluster (positive if flat is lower)": "all 3 methods agree", "binding per atom, against lone adatoms": "all 3 methods agree"}, "structures_in_r²SCAN+rVV10": {"surface_cell_ang": [[11.28, 0.0], [5.64, 9.77]], "flat": {"shape": "planar", "raised_atoms": 0, "distances_between_neighbours_ang": [2.67, 2.67, 2.69, 2.7, 2.7, 2.79, 2.79], "each_atom's_nearest_in_the_slab_ang": ["Al 2.70, Al 2.75, Al 2.76", "Al 2.70, Al 2.75, Al 2.76", "Al 2.70, Al 2.73, Al 2.74", "Al 2.73, Al 2.73, Al 2.79", "Al 2.70, Al 2.73, Al 2.74"], "heights_over_the_clean_slab's_highest_atom_but_H_ang": [2.16, 2.16, 2.18, 2.14, 2.18], "largest_move_of_a_slab_atom_but_H_ang": 0.15, "atoms'_Hirshfeld_moments_muB": [0.0, 0.0, 0.0, 0.0, 0.0], "moment_of_the_cell_muB": 0.0, "work_function_eV": 4.23, "binding_within_the_cluster_lifted_off_and_frozen_eV": 8.99, "binding_of_that_frozen_cluster_to_the_slab_eV": 7.77, "distance_to_its_periodic_image_ang": 5.9, "atoms_from_its_middle_ang": ["Al 1.91 0.45 0.00", "Al 0.56 -1.88 0.00", "Al -2.14 -1.85 0.01", "Al -0.88 0.51 -0.02", "Al 0.54 2.77 0.02"], "nearest_slab_atoms_ang": ["Al 0.55 4.56 -2.01", "Al 2.00 -2.80 -2.10", "Al -3.68 -2.76 -2.02", "Al 3.43 -0.34 -2.10", "Al -0.91 2.13 -2.22", "Al -2.30 -0.28 -2.22", "Al 2.03 2.13 -2.18", "Al -0.83 -2.82 -2.18", "Al 0.55 -0.32 -2.28"]}, "heaped": {"shape": "three-dimensional", "raised_atoms": 1, "distances_between_neighbours_ang": [2.68, 2.68, 2.69, 2.69, 2.75, 2.75, 2.77, 2.77], "each_atom's_nearest_in_the_slab_ang": ["Al 2.67, Al 2.69, Al 2.74", "Al 2.67, Al 2.69, Al 2.74", "Al 2.67, Al 2.67, Al 2.75", "Al 2.67, Al 2.67, Al 2.75", "Al 4.38"], "heights_over_the_clean_slab's_highest_atom_but_H_ang": [2.08, 2.08, 2.07, 2.07, 3.92], "largest_move_of_a_slab_atom_but_H_ang": 0.22, "atoms'_Hirshfeld_moments_muB": [0.0, 0.0, 0.0, 0.0, 0.0], "moment_of_the_cell_muB": 0.0, "work_function_eV": 4.27, "binding_within_the_cluster_lifted_off_and_frozen_eV": 9.02, "binding_of_that_frozen_cluster_to_the_slab_eV": 7.26, "distance_to_its_periodic_image_ang": 7.6, "atoms_from_its_middle_ang": ["Al -1.38 -1.38 -0.36", "Al 1.38 -1.38 -0.36", "Al 1.38 1.38 -0.38", "Al -1.38 1.39 -0.37", "Al 0.00 0.00 1.47"], "nearest_slab_atoms_ang": ["Al 2.87 -2.45 -2.30", "Al -2.87 -2.45 -2.29", "Al -1.45 0.00 -2.66", "Al 1.44 0.00 -2.66", "Al 2.86 2.49 -2.31", "Al -2.86 2.49 -2.30", "Al 0.00 -2.48 -2.46", "Al 0.00 2.50 -2.48"]}}, "lone_adatom": {"binding_against_the_free_atom_eV": {"r²SCAN+rVV10": 2.87, "RPBE": 2.45, "PBEsol": 2.97}, "in_r²SCAN+rVV10": {"each_atom's_nearest_in_the_slab_ang": ["Al 2.64, Al 2.64, Al 2.64"], "heights_over_the_clean_slab's_highest_atom_but_H_ang": [1.97], "largest_move_of_a_slab_atom_but_H_ang": 0.1, "atoms'_Hirshfeld_moments_muB": [0.0], "moment_of_the_cell_muB": 0.0, "work_function_eV": 4.2}}, "free_atom's_unpaired_electrons": {"r²SCAN+rVV10": 1.0, "RPBE": 1.0, "PBEsol": 1.0}, "bulk_metal_cohesive_energy_eV": {"r²SCAN+rVV10": 3.74, "RPBE": 3.16, "PBEsol": 3.81}, "clean_slab_in_r²SCAN+rVV10": {"work_function_eV": 4.14}, "other_runs": "Those of the lone adatom, the clean slab and the other references are in this pair's record of two atoms, and each smaller cluster's in its own.", "run_times": ["search for a cluster's structures on the learned potential PET-MAD-S v1.6.0 (69 atoms): 331 s on 8 vCPUs (AMD EPYC).", "search for a cluster's structures on the learned potential PET-OMat-S v1.0.0 (69 atoms): 204 s on 8 vCPUs (AMD EPYC).", "r²SCAN+rVV10 points of a first look at a cluster (first steps chosen on PET-MAD-S v1.6.0, corrected to them), in the DFT code, 9 runs (69 atoms): 33 to 104 s each on 8 vCPUs (AMD EPYC, AMD EPYC 9755, Intel Xeon).", "r²SCAN+rVV10 points of a first look at a cluster (first steps chosen on PET-OMat-S v1.0.0, corrected to them), in the DFT code, 6 runs (69 atoms): 30 to 78 s each on 8 vCPUs (AMD EPYC, AMD EPYC 9755, Intel Xeon).", "r²SCAN+rVV10 points that relax a cluster (first steps chosen on PET-OMat-S v1.0.0, corrected to them), in the DFT code (69 atoms): 150 s on 8 vCPUs (Intel Xeon).", "r²SCAN+rVV10 points that relax a cluster, with the search for lower states (first steps chosen on PET-OMat-S v1.0.0, corrected to them), in the DFT code, 2 runs (69 atoms): 138 to 355 s each on 16 vCPUs (AMD EPYC, Intel Xeon).", "RPBE points that relax a cluster, with the search for lower states (first steps chosen on PET-OMat-S v1.0.0, corrected to them), in the DFT code, 2 runs (69 atoms): 81 to 239 s each on 16 vCPUs (Intel Xeon).", "PBEsol points that relax a cluster, with the search for lower states (first steps chosen on PET-OMat-S v1.0.0, corrected to them), in the DFT code, 2 runs (69 atoms): 160 to 208 s each on 16 vCPUs (Intel Xeon).", "r²SCAN+rVV10 single points of a cluster lifted off its slab, with the search for lower states, in the DFT code, 2 runs (5 atoms): 141 to 194 s each on 8 vCPUs (Intel Xeon)."]}